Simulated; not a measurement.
{"formula": "SrY4Al5", "space_group": "P4/mmm", "property": "plasma frequency and Fermi velocity", "method": {"name": "r²SCAN", "program": "The DFT code and BoltzTraP2 26.3.1", "known_error": "In our tests on 28 metals, its plasma frequencies missed the measured ones by 13% in the median and were mostly too high, most of all in the magnets Fe and FeSn, at 1.7 and 2.6 times the measured."}, "notes": ["BoltzTraP2 interpolated the bands from 3731 irreducible k-points. The sums over the Fermi surface are at 300 K, without spin–orbit coupling. The plasma frequency is Drude's, unscreened. All electrons are taken to have one mean free path λ, which isn't calculated. Correlations that make electrons heavier are left out."], "values": {"plasma_frequency_eV": 3.3, "rms_fermi_velocity_1e5_m_per_s": 5.08, "resistivity_times_mean_free_path_1e-16_ohm_m2": 25.5, "lowest_plasma_frequency_eV": 2.3, "highest_plasma_frequency_eV": 3.7, "resistivity_times_mean_free_path_along_best_axis_1e-16_ohm_m2": 19.8, "resistivity_times_mean_free_path_along_worst_axis_1e-16_ohm_m2": 60.1}, "structure": {"cell": {"a": 3.657, "c": 18.437}, "sites": [["Sr", "1a", 0, 0, 0], ["Y", "2g", 0, 0, 0.2114], ["Y", "2g", 0, 0, 0.4041], ["Al", "1d", 0.5, 0.5, 0.5], ["Al", "2h", 0.5, 0.5, 0.1192], ["Al", "2h", 0.5, 0.5, 0.3081]], "relaxed_in": "r²SCAN", "starting_structure": "a guess, made by putting other elements into a known structure and scaling its cell"}, "ground_state": {"method": "r²SCAN", "program": "dft", "energy_above_hull_meV_per_atom": 95, "magnetic_order": "none"}, "notes_on_the_results": {"notes": ["The plasma frequency is 3.70 eV in the ab plane and 2.30 along c, with a root mean square of 3.30. On their own k-mesh, these sums have 0.40 states per eV and atom at the Fermi level.", "The resistivity times λ is 19.8 × 10⁻¹⁶ Ω m² in the ab plane and 60.1 along c, with a harmonic mean of 25.5."]}, "run_times": {"this_property": ["r²SCAN single point with band energies (10 atoms, 256 k-points, bands at 45 k-points): 16 s on 4 vCPUs (AMD EPYC).", "r²SCAN single point with band energies, 11 runs (10 atoms, 256 k-points): from 7 s (bands at 240 k-points) to 30 s (bands at 1,368 k-points) on 16 vCPUs, summing to 2.8 min.", "BoltzTraP2, band interpolation and Boltzmann transport, 5 runs (10 atoms, 9 bands): from 6 s (45 irreducible k-points) to 22 s (1,368 irreducible k-points) on 4 vCPUs (AMD EPYC), summing to 50 s.", "BoltzTraP2, band interpolation and Boltzmann transport (10 atoms, 9 bands, 3,731 irreducible k-points): 68 s on 32 vCPUs (Intel Xeon).", "Together these used 86 vCPU-minutes."]}}